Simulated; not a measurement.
{"material": "P2₁/c SrBiO₃(010) on F-43m TiNiSn(110)", "family": "junctions of semiconductors and insulators", "design": {"substrate": "TiNiSn", "film": "SrBiO3", "fit": 1}, "method": "One abrupt interface between two stoichiometric slabs in vacuum, at 0 K, with the film strained to the substrate. Indices are on the axes of each space group's standard setting. Each crystal was relaxed beforehand in r²SCAN+rVV10 in VASP. The learned potential PET-MAD ranked its faces and endings, and with D3 chose the arrangement, and but for magnetic metals and some other magnets set the film's thinning and inner displacements and each slab's far face, which DFT holds as they are. r²SCAN+rVV10 in our DFT code (PAW, 480 eV, dipole correction) relaxed up to 6 Å on each side of the interface, and the same atoms of each slab alone, for up to three pairs of endings. The values are those of the pair with the highest work of separation less the cost of its two cuts, which is the potential's less what the bare slabs gain in DFT. Band edges are those of the unstrained bulk crystals in HSE06, plus any spin–orbit shift from r²SCAN in VASP, lined up by the atoms' potentials in each slab's middle, and followed to the interface along any field there.", "check_against_measurements": {"summary": "The valence offsets were compared with published measurements on 103 pairs, whatever face was measured, and the conduction offsets on 40, many of them derived from measured gaps. They were 0.91 and 0.93 eV off (root mean square). Half of the valence offsets were within 0.38 eV, but 19 missed by over 1 eV, and the worst by 3.9 eV. Sorted afterwards, those with a face that is said to be made neutral by a partly filled plane, or with a warning of a field, did no better than predicting no change, and those with a gap of over 6 eV were about 1.2 eV off. The work and the dipole are unchecked. About a fifth of the library was added after this comparison: most of its magnets, ordered alloys and semimetals, every crystal of over 24 atoms, and those with Pr, Nd or a noble gas.", "properties": {"valence offset": {"bar": "missed, with a mean error in a change of 0.92 eV, against a bar of 0.35 and 1.76 for predicting no change", "least_change_taken_as_resolved": "0.95 eV"}, "conduction offset": {"bar": "missed, with a mean error in a change of 0.70 eV, against a bar of 0.35 and 1.42 for predicting no change", "least_change_taken_as_resolved": "0.95 eV"}}}, "known_limit": "Our DFT code often warns that a k-mesh, which is shifted off Γ, lacks the crystal's symmetry. For 107 bulk crystals with that warning, the HSE06 gaps were within 0.1 eV of VASP's. Its effect on the slabs is untested.", "warnings": ["Spin–orbit coupling may close or invert SrBiO₃'s gap, which these edges don't allow for, so they may be out by a few tenths of an eV.", "Nothing tests how far the two crystals would react in time, or whether this interface could be grown. Other faces, endings or oxygen contents can give very different values."], "caution": "Some of these results are doubtful; see the notes after them.", "substrate": {"formula": "TiNiSn", "space_group": "F-43m", "lattice_lengths_A": [5.893, 5.893, 5.893], "face": "(110)", "cells_in_the_ending": 1, "outer_planes_before_relaxing": "TiNiSn, TiNiSn at 2.1 Å", "on_the_relaxed_bare_face": "each element's outermost atom lies at a depth of 0.0 Å for Sn, 0.3 Å for Ti and 0.3 Å for Ni", "hse06_gap_eV": 0.6, "r2scan_rvv10_gap_without_spin_orbit_coupling_eV": 0.54, "spin_orbit_coupling_included": true, "bare_ionisation_energy_eV": 4.87, "bare_electron_affinity_eV": 4.27}, "film": {"formula": "SrBiO3", "space_group": "P2_1/c", "lattice_lengths_A": [5.937, 6.121, 10.35], "face": "(010)", "cells_in_the_ending": 1, "outer_planes_before_relaxing": "O₂, SrO at 1.0 Å, Bi₂O at 1.4 Å, Sr at 1.6 Å", "on_the_relaxed_bare_face": "each element's outermost atom lies at a depth of 0.0 Å for O, 0.6 Å for Sr and 0.8 Å for Bi", "note": "The lattice lengths are the unstrained crystal's, and the bare levels the strained film's.", "hse06_gap_eV": 1.09, "r2scan_rvv10_gap_without_spin_orbit_coupling_eV": 0.68, "spin_orbit_coupling_included": true, "bare_ionisation_energy_eV": 5.34, "bare_electron_affinity_eV": 4.25}, "fit": "1 cell of SrBiO₃(010) on 2 of TiNiSn(110), with [100] along [001], in 49.1 Å² and 146 atoms; the film is strained by −0.7% and −1.7% in the plane and +1.0% along its normal", "values": {"valence_offset_eV": -0.89, "conduction_offset_eV": -0.4, "work_of_separation_J_per_m2": 3.69, "shortest_distance_across_A": 1.83, "interface_dipole_eV": -0.42, "alignment": "staggered (type II), with the lower conduction edge in SrBiO₃ and the higher valence edge in TiNiSn"}, "standard_errors": {}, "definitions": {"valence_offset_eV": "The film's valence edge less the substrate's.", "conduction_offset_eV": "The film's conduction edge less the substrate's.", "work_of_separation_J_per_m2": "The energy to part the interface into two relaxed slabs, with the film still strained.", "shortest_distance_across_A": "The shortest distance between an atom of the substrate and one of the film.", "interface_dipole_eV": "How far joining raises the film's levels against the substrate's, from where a common vacuum level puts them."}, "search": ["the learned potential PET-MAD, with D3's dispersion, relaxed 32 placings of 2 pairs of endings, and has a work of separation of 3.76 J/m² for this one", "TiNiSn ends, before relaxing and in one cell of its face, in TiNiSn, TiNiSn at 2.1 Å", "SrBiO₃ ends, before relaxing and in one cell of its face, in O₂, SrO at 1.0 Å, Bi₂O at 1.4 Å, Sr at 1.6 Å"], "other_endings": ["in the same DFT with SrBiO₃ ending in O, O at 0.6 Å, SrO at 1.6 Å, Bi₂O at 2.0 Å (the cut goes through a plane of O₂, and leaves it partly filled, with O), which ranks 0.37 J/m² behind: valence offset −0.62 eV, conduction offset −0.12 eV, dipole −0.11 eV and work of separation 3.34 J/m², with a bare ionisation energy of 5.37 eV for SrBiO₃ and O–Ti nearest across (its joined cell's furthest atom, of O, moved 2.17 Å; less sure, for a rearranged joined cell and the start of a reaction or of mixing)"], "bonding": "shortest distance across 1.83 Å (O–Ti, the film's atom first); contacts within 1.17 times their covalent radii and 0.7 Å of both atoms' shortest: O–Ti 8.1 per nm² at 1.83–1.99 Å, O–Ni 2.0 per nm² at 1.96 Å, O–Sn 4.1 per nm² at 2.20–2.37 Å", "structure": {"cell_A": [[0.0, 5.893, 0.0], [-8.334, 0.0, 0.0], [0.0, 0.0, 60.48]], "symbols": "Ti Ni Sn Ti Ni Sn Ti Ni Sn Ti Ni Sn Ti Ni Sn Ti Ni Sn Ti Ni Sn Ti Ni Sn Ti Ni Sn Ti Ni Sn Ti Ni Sn Ti Ni Sn Ti Ni Sn Ti Ni Sn Ti Ni Sn Ti Ni Sn Ti Ni Sn Ti Ni Sn Ti Ni Sn Ti Ni Sn Ti Ni Sn Ti Ni Sn O O Sr O Bi Bi O Sr O O O O Sr O Bi Bi O Sr O O O O Sr O Bi Bi O Sr O O O O Sr O Bi Bi O Sr O O O O Sr O Bi Bi O Sr O O O O Sr O Bi Bi O Sr O O O O Sr O Bi Bi O Sr O O O O Sr O Bi Bi O Sr O O", "substrate_atoms": 66, "positions_from_the_learned_potential_A": [[-4.17, 5.79, 7.25], [-2.08, 4.35, 7.24], [-4.17, 2.87, 6.97], [-2.08, 2.94, 9.16], [-4.17, 1.46, 9.19], [-2.08, 0.01, 9.23], [-4.17, 0.0, 11.29], [-2.08, 4.42, 11.28], [-4.17, 2.95, 11.26], [-2.08, 2.95, 13.35], [-4.17, 1.47, 13.35], [-2.08, 0.0, 13.35], [-4.17, 0.0, 15.43], [-2.08, 4.42, 15.43], [-4.17, 2.95, 15.43], [-2.08, 2.95, 17.52], [-4.17, 1.47, 17.52], [-2.08, 0.0, 17.52], [-4.17, 0.0, 19.6], [-2.08, 4.42, 19.6], [-4.17, 2.95, 19.6], [-2.08, 2.95, 21.68], [-4.17, 1.47, 21.68], [-2.08, 0.0, 21.68], [-4.14, 0.01, 23.76], [-2.08, 4.44, 23.8], [-4.16, 2.95, 23.76], [-2.07, 2.96, 25.83], [-4.19, 1.48, 25.84], [-2.08, 0.04, 25.94], [-4.44, 0.22, 28.04], [-2.08, 4.54, 27.96], [-4.11, 3.15, 27.75], [-8.33, 5.79, 7.25], [-6.25, 4.35, 7.24], [-8.33, 2.87, 6.97], [-6.25, 2.94, 9.16], [-8.33, 1.46, 9.19], [-6.25, 0.01, 9.23], [-8.33, 0.0, 11.29], [-6.25, 4.42, 11.28], [-0.0, 2.95, 11.26], [-6.25, 2.95, 13.35], [0.0, 1.47, 13.35], [-6.25, 0.0, 13.35], [0.0, 0.0, 15.43], [-6.25, 4.42, 15.43], [0.0, 2.95, 15.43], [-6.25, 2.95, 17.52], [0.0, 1.47, 17.52], [-6.25, 0.0, 17.52], [0.0, 0.0, 19.6], [-6.25, 4.42, 19.6], [0.0, 2.95, 19.6], [-6.25, 2.95, 21.68], [0.0, 1.47, 21.68], [-6.25, 0.0, 21.68], [-0.03, 0.01, 23.76], [-6.25, 4.39, 23.71], [-0.01, 2.95, 23.76], [-6.26, 2.9, 25.82], [-8.32, 1.48, 25.88], [-6.26, 5.87, 25.71], [-8.07, 0.17, 28.09], [-6.27, 4.33, 27.72], [-0.06, 3.11, 27.85], [-0.36, 4.73, 53.51], [-4.24, 4.9, 53.44], [-6.5, 3.89, 52.86], [-2.44, 1.39, 52.9], [-4.34, 0.76, 52.43], [-0.29, 0.72, 52.75], [-6.41, 0.45, 52.34], [-2.29, 3.78, 52.41], [-4.73, 2.63, 51.55], [-8.0, 2.88, 51.17], [-3.99, 0.01, 50.57], [-0.59, 5.82, 50.73], [-6.55, 1.14, 49.86], [-2.22, 3.42, 49.83], [-0.22, 4.0, 49.54], [-4.41, 3.97, 49.5], [-6.59, 4.65, 49.2], [-2.25, 1.0, 49.17], [-8.16, 2.25, 48.34], [-4.91, 2.11, 48.2], [-0.74, 5.06, 47.76], [-3.99, 5.2, 47.62], [-6.5, 3.88, 46.76], [-2.44, 1.64, 46.7], [-4.42, 1.02, 46.43], [-0.26, 1.02, 46.43], [-6.41, 0.4, 46.16], [-2.35, 4.05, 46.11], [-4.86, 2.73, 45.25], [-8.1, 2.87, 45.11], [-3.94, 5.81, 44.67], [-0.69, 5.67, 44.53], [-6.52, 1.1, 43.67], [-2.24, 3.35, 43.62], [-0.26, 3.96, 43.34], [-4.43, 3.96, 43.34], [-6.61, 4.58, 43.07], [-2.33, 0.94, 43.01], [-8.16, 2.25, 42.16], [-4.91, 2.11, 42.02], [-0.74, 5.06, 41.58], [-3.99, 5.2, 41.44], [-6.5, 3.88, 40.58], [-2.44, 1.64, 40.52], [-4.42, 1.02, 40.25], [-0.26, 1.02, 40.25], [-6.41, 0.4, 39.98], [-2.35, 4.05, 39.92], [-4.86, 2.73, 39.07], [-8.1, 2.87, 38.93], [-3.94, 5.81, 38.48], [-0.69, 5.67, 38.34], [-6.52, 1.1, 37.49], [-2.24, 3.35, 37.43], [-0.26, 3.96, 37.16], [-4.43, 3.96, 37.16], [-6.61, 4.58, 36.89], [-2.33, 0.94, 36.83], [-8.16, 2.25, 35.98], [-4.91, 2.11, 35.84], [-0.74, 5.06, 35.4], [-3.99, 5.2, 35.26], [-6.49, 3.82, 34.39], [-2.32, 1.56, 34.29], [-4.43, 1.01, 34.04], [-0.22, 0.9, 34.04], [-6.83, 5.39, 32.4], [-2.42, 3.95, 33.89], [-4.74, 3.09, 32.8], [-8.07, 2.67, 32.51], [-4.06, 0.2, 31.76], [-1.23, 5.64, 32.49], [-6.21, 1.37, 30.99], [-2.35, 3.59, 31.23], [-0.05, 4.37, 31.29], [-4.35, 4.19, 31.04], [-6.23, 5.89, 28.85], [-2.14, 1.28, 30.78], [-0.08, 1.44, 29.38], [-4.08, 1.56, 29.23]], "relaxed_positions_A": [[-4.17, 5.79, 7.25], [-2.08, 4.35, 7.24], [-4.17, 2.87, 6.97], [-2.08, 2.94, 9.16], [-4.17, 1.46, 9.19], [-2.08, 0.01, 9.23], [-4.17, 0.0, 11.29], [-2.08, 4.42, 11.28], [-4.17, 2.95, 11.26], [-2.08, 2.95, 13.35], [-4.17, 1.47, 13.35], [-2.08, 0.0, 13.35], [-4.17, 0.0, 15.43], [-2.08, 4.42, 15.43], [-4.17, 2.95, 15.43], [-2.08, 2.95, 17.52], [-4.17, 1.47, 17.52], [-2.08, 0.0, 17.52], [-4.17, 0.0, 19.6], [-2.08, 4.42, 19.6], [-4.17, 2.95, 19.6], [-2.08, 2.95, 21.68], [-4.17, 1.47, 21.68], [-2.08, 0.0, 21.68], [-4.14, -0.0, 23.75], [-2.08, 4.44, 23.79], [-4.16, 2.94, 23.77], [-2.06, 2.97, 25.88], [-4.19, 1.47, 25.86], [-2.08, 0.05, 25.93], [-4.45, 0.18, 27.99], [-2.05, 4.44, 27.89], [-4.11, 3.09, 27.83], [-8.33, 5.79, 7.25], [-6.25, 4.35, 7.24], [-8.33, 2.87, 6.97], [-6.25, 2.94, 9.16], [-8.33, 1.46, 9.19], [-6.25, 0.01, 9.23], [-8.33, 0.0, 11.29], [-6.25, 4.42, 11.28], [-0.0, 2.95, 11.26], [-6.25, 2.95, 13.35], [0.0, 1.47, 13.35], [-6.25, 0.0, 13.35], [0.0, 0.0, 15.43], [-6.25, 4.42, 15.43], [0.0, 2.95, 15.43], [-6.25, 2.95, 17.52], [0.0, 1.47, 17.52], [-6.25, 0.0, 17.52], [0.0, 0.0, 19.6], [-6.25, 4.42, 19.6], [0.0, 2.95, 19.6], [-6.25, 2.95, 21.68], [0.0, 1.47, 21.68], [-6.25, 0.0, 21.68], [-0.03, -0.0, 23.76], [-6.25, 4.38, 23.7], [-0.0, 2.94, 23.78], [-6.25, 2.87, 25.87], [-8.3, 1.47, 25.9], [-6.26, 5.83, 25.7], [-8.04, 0.13, 28.05], [-6.25, 4.28, 27.74], [-0.03, 3.05, 27.9], [-0.37, 4.82, 53.56], [-4.25, 4.98, 53.49], [-6.51, 3.97, 52.91], [-2.45, 1.47, 52.95], [-4.35, 0.84, 52.48], [-0.3, 0.81, 52.8], [-6.42, 0.54, 52.39], [-2.3, 3.87, 52.46], [-4.74, 2.72, 51.6], [-8.02, 2.96, 51.22], [-4.0, 0.09, 50.62], [-0.6, 5.9, 50.78], [-6.56, 1.22, 49.91], [-2.23, 3.51, 49.87], [-0.23, 4.08, 49.59], [-4.42, 4.05, 49.54], [-6.6, 4.73, 49.25], [-2.26, 1.08, 49.22], [-8.17, 2.34, 48.39], [-4.92, 2.2, 48.25], [-0.75, 5.14, 47.81], [-4.0, 5.29, 47.67], [-6.51, 3.97, 46.81], [-2.45, 1.72, 46.75], [-4.44, 1.1, 46.48], [-0.27, 1.1, 46.48], [-6.42, 0.49, 46.21], [-2.36, 4.13, 46.16], [-4.87, 2.81, 45.3], [-8.11, 2.95, 45.16], [-3.95, 5.9, 44.72], [-0.7, 5.76, 44.58], [-6.53, 1.18, 43.72], [-2.25, 3.43, 43.67], [-0.27, 4.05, 43.39], [-4.44, 4.05, 43.39], [-6.62, 4.66, 43.12], [-2.35, 1.02, 43.06], [-8.17, 2.34, 42.21], [-4.92, 2.2, 42.07], [-0.75, 5.14, 41.63], [-4.0, 5.29, 41.49], [-6.51, 3.97, 40.63], [-2.45, 1.72, 40.57], [-4.44, 1.1, 40.3], [-0.27, 1.1, 40.3], [-6.42, 0.49, 40.03], [-2.36, 4.13, 39.97], [-4.87, 2.81, 39.12], [-8.11, 2.95, 38.98], [-3.95, 5.9, 38.53], [-0.7, 5.76, 38.39], [-6.53, 1.18, 37.54], [-2.25, 3.43, 37.48], [-0.27, 4.05, 37.21], [-4.44, 4.05, 37.21], [-6.62, 4.66, 36.94], [-2.35, 1.02, 36.88], [-8.17, 2.34, 36.03], [-4.92, 2.2, 35.89], [-0.75, 5.14, 35.44], [-4.0, 5.29, 35.31], [-6.53, 3.89, 34.43], [-2.32, 1.62, 34.32], [-4.46, 1.08, 34.08], [-0.24, 0.98, 34.08], [-6.77, 5.36, 32.32], [-2.43, 4.03, 33.92], [-4.71, 3.17, 32.92], [-8.14, 2.73, 32.57], [-4.05, 0.27, 31.86], [-1.19, 5.71, 32.53], [-6.23, 1.36, 30.9], [-2.42, 3.72, 31.28], [-0.08, 4.4, 31.31], [-4.45, 4.27, 31.16], [-6.22, 5.91, 28.83], [-2.15, 1.4, 30.88], [-0.16, 1.24, 29.43], [-4.02, 1.43, 29.26]], "largest_force_eV_per_A": 0.063}, "notes_on_the_results": {"warnings": ["The joined cell has rearranged, moving an atom of O in SrBiO₃ by 2.3 Å, and another search could end elsewhere.", "The crystals have begun to react or mix, and the values include that. These atoms have lost at least half of their shortest bonds to their own crystal, and are bonded to the other: 1 O of SrBiO₃ (from Bi to Ni) and 1 O of SrBiO₃ (from Bi to Ti)."]}, "run_times": ["structure search with the learned potential PET-MAD and D3 (146 atoms): 425 s on 16 vCPUs (AMD EPYC).", "r²SCAN+rVV10 potentials and edges of a bulk crystal in our DFT code, 2 runs (3 to 20 atoms): 7 to 9 s each on 16 vCPUs (AMD EPYC).", "HSE06 band edges of a bulk crystal in our DFT code (3 atoms): 9 s on 16 vCPUs (Intel Xeon).", "HSE06 band edges of a bulk crystal in our DFT code (20 atoms): 9 s on 60 vCPUs (AMD EPYC).", "r²SCAN+rVV10 relaxation of a slab in our DFT code, 5 runs (66 to 146 atoms): 58 to 793 s each on 16 vCPUs (AMD EPYC, Intel Xeon).", "r²SCAN+rVV10 single point of a slab in our DFT code, 5 runs (66 to 146 atoms): 52 to 486 s each on 16 vCPUs (AMD EPYC, Intel Xeon)."]}